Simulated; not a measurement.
{"film": "amorphous Ga–Zn oxide (Ga:Zn = 2:1)", "defect": "one Cl in place of an O", "series": "Cl atoms in place of O in amorphous Ga–Zn oxide (Ga:Zn = 2:1), from site to site", "method": "Plane-wave PAW DFT in our DFT code, at the one k-point (¼, ¼, ¼) and at the film's own fixed lattice. r²SCAN found the structures, with the middle of a smooth cutoff at 330 eV in the searches and then at 540 eV. HSE06, DD-PBE0 and HISS are single points at those structures, at 510 eV. DD-PBE0 has 1/ε∞ = 0.313 of exact exchange, by the film's calculated ε∞, and HISS is a double range-separated hybrid. An even number of electrons was relaxed without spin, and then tested for a lower magnetic state in r²SCAN, but not in the hybrids. \"HSE06, relaxed\" is no single point, but has each structure converged again in HSE06. At each charge DFT relaxed starting structures about the site. Where a first round of those gave a form of the wanted sort, with an even number of electrons, a learned potential proposed more. The lowest form of that sort was taken, which needn't be the lowest in the cell. Where hops were searched, it then settled, step by step, into any lower minimum that it reaches with its charge kept, either over less than 0.2 eV or, if that minimum is no hop away, by a way no higher than its lowest hop. The film wasn't annealed about it. At +1 it's the ion Cl⁻ at the chosen O's site, or within 2.5 Å of it. At −1, r²SCAN searched for a form that traps two further electrons on metals, of which one lies within 4.2 Å of that site or of the ion. Where there is none, or the level (+1/−1) lies over the conduction edge, it's a shallow donor as far as this search shows, and any such trap is at most metastable. Its starts had the ion at or beside its site, so that form and level are for an ion that has had no time to diffuse away. Parting into a neutral vacancy and a distant ion is often lower, and is estimated apart, where both were calculated. That adds the vacancy's formation energy to that of the added ion that is its cell's lowest in r²SCAN, with no interaction or barrier. Charge 0 wasn't searched, since all three traps of one electron that we tested gave it to the band in a larger cell. A hop moves the defect by over 1.5 Å, or changes which anions are bonded to each other. It keeps its charge all the way, and in r²SCAN has a barrier back of at least 0.15 eV. Ways on which the charge leaves for a band weren't aimed at, and don't count. A move of under 2.5 Å counts only if the ion both loses a metal and gains one. Changing places with an O was hardly searched. A hop may only cross the void that it's in, and leaving that can take several times as much, so the lowest doesn't show how mobile it is. Its hops were aimed at places between the film's atoms. Most leave its own site vacant, though an O may move in. Those by way of a second vacancy, which may be far lower, weren't searched. A hop's barrier is r²SCAN's highest saddle over the start, with no zero-point energy or correction for images. Where it has several, those within 0.1 eV of that one were tested too, and some lower ones, as where its prefactor is large. Its rate adds the waiting time over any of them that lengthens the wait by a quarter or more in some method. An untested one may still be the slowest. A rate is along that one way, and counts no time in any minimum but the start. A hop's end may fall further. A single hop may be undone, so these aren't the activation energies of diffusion. Climbing-image nudged elastic bands (NEBs) ran towards the likeliest neighbouring minima. A saddle was sought at each hump, and any that converged was relaxed down both sides, until saddles, or NEBs with no hump, joined the two ends, or a few rounds had run. The lowest hops found are given, with each sort of end in turn. Rates are from harmonic transition-state theory with quantum modes and no thermal expansion, times Skodje and Truhlar's tunnelling factor for a parabolic barrier. A prefactor is one saddle's rate divided by exp(−barrier/kT), so it includes the zero-point energy, which the barrier leaves out. Every method's rate has r²SCAN's prefactor, in which any other mode within 15 cm⁻¹ of zero counts as 15. The modes are the whole cell's, at the lower cutoff. Structures and charges are r²SCAN's. A way that was still unjoined after a few rounds of NEBs was dropped, unless those put it under every joined hop, in which case more were run. In, Ga and Zn count as bonded to O, F or N within 2.65, 2.35 and 2.5 Å, and to Cl within 0.35 more. Two anions are bonded within 2.1 Å, or 2.3 with Cl. A metal's count of O leaves out an added O₂. Its bond to O is broken or made if it passes that length by 0.15 Å on both sides.", "film's_making": "The film is modelled by 8 cubic, periodic and stoichiometric cells of 168 atoms, with no surface and no hydrogen of their own. A learned potential cooled each from a melt, at 10 K/ps from 1,900 to 700 K, at no pressure. r²SCAN relaxed the cells to zero pressure, though a cube keeps a shear stress of about 1 GPa, and aged them: it put a vacancy (neutral, and +2) or a proton at each O, or a hydride beside each metal atom, relaxed, undid that and relaxed again, and kept any form that was over 0.04 eV lower with no O–O or metal–metal bond. A wider search can still find lower ones. A sputtered or ALD film isn't made so, and its structure may differ.", "known_errors": "At 14 sites of seven such defects in two compositions, r²SCAN's search was repeated with about twice the starts and paths. Two, of F and Cl in an O's place, found lower starts and hadn't ended. Of the others' 14 lowest barriers, eight stayed within 0.05 eV, and six fell, by 3 to 23%, so a lower hop is often missed. Converged again in cells four times as large, in r²SCAN at the lower cutoff, 13 barriers moved by 0.06 eV (root mean square; 4% of their mean), and one of them by about 20%. Another, which moves 26 atoms, didn't converge there. At the same structures, 94 r²SCAN barriers, none of them O₂'s, differed in VASP by 0.05 eV (root mean square; 4% of their mean), and the oxide ion's by 9%. Against the RPA at the same structures, 131 barriers of F, Cl, N₂ and the oxide ion differed by 8% in r²SCAN, 4% in HSE06, 5% in DD-PBE0 and 14% in HISS (root mean squares, over their mean of 1.3 eV). These defects' prefactors weren't tested, and nor was the harmonic approximation.", "lab_check": "We know of no measured barrier or rate that is surely this defect's, so these values are unchecked.", "cell": {"atoms": "Ga48 Zn24 O96", "side_Å": 12.94, "film's_density_g/cm³": 5.08}, "site": "cell 8, site 138 (Ga2Zn2), an O that was chosen at random, apart from its cell's others, though its defect then led to a lower form of the cell", "charges": [{"charge": "+1", "start": {"it_is": "a chloride ion", "its_anions": [{"atom": "Cl", "its_metals_(and_how_many_O_each_has)": "Zn at 2.29 Å (3 O), Ga at 2.34 Å (4 O)", "Bader_charge_e": -0.65}]}, "search": "18 relaxations at neighbouring places, 6 NEBs and 5 saddles, some of which may be the same", "hops": [{"hop": "Cl moves to another place", "its_move_Å": 3.12, "its_metals": {"kept": "Ga", "lost": "Zn", "gained": "Zn2"}, "from_its_site_at_the_start_and_the_end_Å": [1.0, 3.7], "an_O_ends_within_1_Å_of_where_it_was": false, "saddles_on_the_way": 2, "film's_change": {"furthest_move": "Cl by 3.12 Å", "move_over_0.5_Å": "1 Cl, 3 O, 1 Zn and 1 Ga", "bonds_broken": "1 Ga–O and 2 Zn–O", "bonds_made": "1 Ga–O and 2 Zn–O"}, "saddle": {"its_unstable_mode_moves_most": "Cl", "its_anions": [{"atom": "Cl", "its_metals_(and_how_many_O_each_has)": "Ga at 2.44 Å (4 O)", "Bader_charge_e": -0.67}], "atoms_within_3.5_Å_of_the_moving_Cl_xyz": "Cl 0.00 0.00 0.00; Ga 2.43 -0.19 -0.04; O 1.60 -2.10 0.34; Ga -0.12 -2.54 1.03; O 2.14 1.59 0.73; O -1.01 2.09 1.67; O -1.84 -2.16 0.50; Zn -2.85 -0.54 0.07; O -0.95 2.30 -1.52; Ga -1.79 2.48 0.06; Ga 0.80 2.31 1.91; Zn -1.59 -1.99 -1.82; O 0.22 -2.15 -2.38; O -2.59 -0.41 -1.96; O 2.71 -1.01 -1.73; Ga 1.77 -2.59 -1.46; O -3.20 1.29 0.38", "imaginary_wavenumber_cm⁻¹": 54}, "end": {"it_is": "a chloride ion", "its_anions": [{"atom": "Cl", "its_metals_(and_how_many_O_each_has)": "Zn at 2.32 Å (3 O), Ga at 2.42 Å (4 O), Zn at 2.45 Å (4 O)", "Bader_charge_e": -0.65}]}, "end_over_the_start_eV": {"r²SCAN": 1.06, "HSE06": 1.07, "DD-PBE0": 1.12, "HISS": 1.2, "HSE06, relaxed": 1.08}, "barrier_eV": {"r²SCAN": 2.42, "HSE06": 2.42, "DD-PBE0": 2.47, "HISS": 2.58, "HSE06, relaxed": 2.42}, "barrier's_range_across_methods": {"eV": 0.16, "percent_of_their_mean": 7}, "zero-point_change_eV": -0.01, "other_saddles_that_slow_it": [{"over_r²SCAN's_highest_eV": {"r²SCAN": -0.01, "HSE06": 0.02, "DD-PBE0": 0.02, "HISS": -0.02}, "imaginary_wavenumber_cm⁻¹": 96, "zero-point_change_eV": -0.03, "prefactor_THz": {"100 °C": 83.0, "250 °C": 83.0, "400 °C": 83.0}}], "rates": {"100 °C": {"prefactor_THz": 16.0, "log10_of_the_rate_per_second": {"r²SCAN": -19.5, "HSE06": -19.6, "DD-PBE0": -20.3, "HISS": -21.6, "HSE06, relaxed": -19.6}, "range_in_decades": 2.1}, "250 °C": {"prefactor_THz": 16.0, "log10_of_the_rate_per_second": {"r²SCAN": -10.1, "HSE06": -10.2, "DD-PBE0": -10.7, "HISS": -11.7, "HSE06, relaxed": -10.2}, "range_in_decades": 1.5}, "400 °C": {"prefactor_THz": 16.0, "log10_of_the_rate_per_second": {"r²SCAN": -4.9, "HSE06": -5.0, "DD-PBE0": -5.4, "HISS": -6.1, "HSE06, relaxed": -5.0}, "range_in_decades": 1.2}}, "notes": ["Its rates count the other saddle given too, while the barrier and the prefactor beside them are those of r²SCAN's highest alone. A height over it is from single points at both saddles, as the search left them, with spin tested only at a narrow gap. Relaxed HSE06 takes HSE06's."]}], "barriers_of_the_other_hops_that_were_found,_in_r²SCAN_at_the_lower_cutoff_eV": [2.76]}], "note_on_the_runs": "A run of rough relaxations has up to four, with the time of all and the steps of the longest.", "run_times": ["rough r²SCAN relaxations of a search, in our DFT code, 5 runs (168 atoms): 464 to 1,873 s each on 4 vCPUs (AMD EPYC, Intel Xeon).", "rough r²SCAN bands, with their saddles and descents, in our DFT code, 6 runs (168 atoms): 208 to 2,813 s each on 4 vCPUs (AMD EPYC, AMD EPYC 9755, Intel Xeon).", "r²SCAN saddle search and single point, in our DFT code (168 atoms): 785 s on 8 vCPUs (Intel Xeon).", "single points in HSE06, DD-PBE0, HISS, with the search for lower states, in our DFT code, 2 runs (168 atoms): 833 to 1,559 s each on 16 vCPUs (AMD EPYC, Intel Xeon).", "HSE06 saddle search and single point, in our DFT code (168 atoms): 1,283 s on 16 vCPUs (Intel Xeon).", "r²SCAN relaxation and single point, in our DFT code (168 atoms): 196 s on 8 vCPUs (Intel Xeon).", "HSE06 relaxation and single point, in our DFT code (168 atoms): 461 s on 16 vCPUs (AMD EPYC).", "the whole cell's rough r²SCAN force constants, by finite differences, in our DFT code, 2 runs (168 atoms): 11,372 to 12,840 s each on 4 vCPUs (AMD EPYC, AMD EPYC 9755).", "the whole cell's rough r²SCAN force constants, by finite differences, in our DFT code (168 atoms): 199 s on one H100.", "single points in r²SCAN, HSE06, DD-PBE0, HISS, with the search for lower states, in our DFT code, 2 runs (168 atoms): 56 to 63 s each on one H100."]}